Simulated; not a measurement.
{"formula": "MgV2O6", "space_group": "C2/c", "property": "orbital make-up of the electronic states", "method": {"name": "r²SCAN, with Löwdin's projections of the states", "program": "our DFT code", "known_error": "In our tests on 61 crystals, our DFT code and VASP agreed within 0.05 eV on a centre and 1 point on a share nine times in ten, but another choice of orbitals often changes a share by 10 to 60% of itself, and typically moves a centre by 0.1 eV, or by 0.3 for an early metal's d and 0.7 for a metal's p."}, "notes": ["Our DFT code projects the states on free atoms' orbitals, made orthogonal by Löwdin's method, and our own script averages over energy, so counts and shares are approximate.", "A shell's centre is the mean energy of the middle 80% of its filled states, over all its element's atoms, and its marks are the means around their 10% and 90% points. Its count includes its share of the bonds, so a formally empty shell has one too.", "What a shell has below the lowest energy that is counted, as in the 2s bands of N, O and F, is left out, so its count can be short.", "Energies are from the valence-band top, and states are counted down to −12 eV. A shell may have gaps between its marks, so its centre is a mean and needn't be a level. Weight in a distant band can pull a mark far out, and the centre too.", "The shares of the highest filled and the lowest empty state are means over any states that are degenerate with them. Those within 0.3 eV can differ, since a flatter band nearby can outweigh that state.", "The rest of the states lies in shells that aren't named, such as most elements' outer s, or in no orbital, as between the atoms. Most metals' empty p shells aren't projected on, so their neighbours' counts and shares take in part of that weight.", "The remaining notes are on the crystal's structure and ground state.", "In our tests on thirteen oxides of pentavalent V, the gap in r²SCAN was from 13% narrower than the measured one to 30% wider, and more often wider."], "values": {"filled_shells": {"V 3d": {"electrons_per_atom": 2.9, "centre_eV": -3.14, "lower_mark_eV": -4.2, "upper_mark_eV": -1.6}, "O 2p": {"electrons_per_atom": 4.8, "centre_eV": -2.08, "lower_mark_eV": -3.9, "upper_mark_eV": -0.4}}, "shares_within_0.3_eV_of_the_valence_band_top_percent": {"O 2p": 97, "V 3d": 1, "the rest": 1}, "shares_within_0.3_eV_of_the_conduction_band_bottom_percent": {"V 3d": 74, "O 2p": 22, "the rest": 4}, "shares_of_the_highest_filled_state_percent": {"O 2p": 98, "V 3d": 1, "the rest": 1}, "shares_of_the_lowest_empty_state_percent": {"V 3d": 76, "O 2p": 21, "the rest": 3}}, "structure": {"cell": {"a": 10.004, "b": 8.972, "c": 5.789, "beta": 110.86}, "sites": [["Mg", "4e", 0, 0.0859, 0.25], ["V", "8f", 0.2037, 0.4102, 0.2461], ["O", "8f", 0.117, 0.0781, 0.6381], ["O", "8f", 0.1387, 0.4915, 0.9492], ["O", "8f", 0.1484, 0.2371, 0.2272]], "relaxed_in": "r²SCAN", "starting_structure": "a guess, made by putting other elements into another crystal's structure, and relaxing or resizing it with learned potentials"}, "ground_state": {"method": "r²SCAN", "program": "our DFT code", "energy_above_hull_meV_per_atom": 0, "magnetic_order": "none"}, "run_times": {"this_property": ["Our DFT code, r²SCAN single point with density of states (18 atoms, 80 k-points, 810-point k-mesh for the density of states): 21 s on 16 vCPUs (AMD EPYC)."]}}